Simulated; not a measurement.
{"formula": "ScRuIn3", "space_group": "Pm-3m", "property": "Bader charges", "method": {"name": "r²SCAN, with Bader's analysis of the density", "program": "our DFT code", "known_error": "In our tests on over 100 crystals, our DFT code's and VASP's mean charges of an element differed by 0.01 e in the median, and by about 0.3 e at most, in perchlorates, where our DFT code's match a calculation with all the electrons."}, "notes": ["Sites are numbered by element in the order of the structure's list, and are given only where an element's atoms differ by 0.05 e or more.", "A Bader charge is not an oxidation state: in a salt it's usually smaller, and in an alloy it also counts how the atoms share the space.", "Our own script averages the atoms' charges, and gives any maximum of the density on a bond between two like atoms of a non-metal or metalloid to those atoms.", "Electrons between the atoms, as in an electride, count as an atom's unless the density has a maximum there."], "structure": {"cell": {"a": 6.682}, "sites": [["Sc", "3c", 0, 0.5, 0.5], ["Ru", "3d", 0.5, 0, 0], ["In", "1b", 0.5, 0.5, 0.5], ["In", "8g", 0.225, 0.225, 0.225]], "relaxed_in": "r²SCAN", "starting_structure": "a guess, made by putting other elements into a structure that a learned potential had relaxed, and scaling its cell"}, "values": {"mean_charges_e": {"Sc": 1.44, "Ru": -1.05, "In": -0.13}, "charges_of_unlike_sites_e": {"In1": -0.65, "In2": -0.06}, "mean_basin_volumes_Å3": {"Sc": 12.2, "Ru": 21.9, "In": 21.8}}, "ground_state": {"method": "r²SCAN", "program": "our DFT code", "energy_above_hull_meV_per_atom": 30, "magnetic_order": "none"}, "run_times": {"this_property": ["Our DFT code, r²SCAN single point with Bader charges (15 atoms, 500 k-points): 20 s on 4 vCPUs (AMD EPYC)."]}}